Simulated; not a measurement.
{"series": "Crystals of O and Ta", "what_changes": "the composition, and with it the structure", "about": "These values are gathered from the members' own records, and the series may have further members that aren't given here. A pair of members is compared in the methods that have both. The methods disagree on it if two put it in opposite orders, each by more than any stated margin, and it's otherwise too close to tell if one is within that margin. Signs are counted likewise. A percentage is null where the mean size is within the margin. Agreement between methods doesn't show that they're right.", "quantities": [{"quantity": "the static energy of formation from the elements, in eV an atom", "methods_and_checks": ["Plane-wave PAW DFT, with no Hubbard U or spin–orbit coupling. rev-vdW-DF2 made the structures, and the other functionals are single points on those. Each energy had a search for lower electronic states, and is extrapolated to no smearing. optB88-vdW is close kin to rev-vdW-DF2, so their agreement shows little, and RPBE has no dispersion, which leaves layered and molecular crystals strained or unbound. O is counted from the free molecule. This sort of solid hasn't been checked against measurements here."], "members": [{"member": "Ta3O8 in Pmma (51)", "rev-vdW-DF2": -2.776, "r²SCAN+rVV10": -2.887, "optB88-vdW": -2.885, "RPBE": -2.486}, {"member": "Ta2O5 in C2/m (12)", "rev-vdW-DF2": -2.962, "r²SCAN+rVV10": -3.098, "optB88-vdW": -3.071, "RPBE": -2.68}, {"member": "TaO2 in I4_1/a (88)", "rev-vdW-DF2": -2.751, "r²SCAN+rVV10": -2.89, "optB88-vdW": -2.86, "RPBE": -2.389}], "agreement": {"margin": 0.01, "all methods": {"on_each_member's_sign": {"agree": 3, "disagree": 0}, "on_each_pair's_order": {"agree": 2, "disagree": 0, "too_close_to_tell": 1}}, "r²SCAN+rVV10 against rev-vdW-DF2": {"on_each_member's_sign": {"agree": 3, "disagree": 0}, "on_each_pair's_order": {"agree": 2, "disagree": 0, "too_close_to_tell": 1}, "mean_difference": -0.129, "mean_absolute_difference_as_percent_of_the_mean_size": 4.5, "mean_absolute_difference_in_changes_between_members_as_percent_of_their_mean_size": 13.3}, "optB88-vdW against rev-vdW-DF2": {"on_each_member's_sign": {"agree": 3, "disagree": 0}, "on_each_pair's_order": {"agree": 3, "disagree": 0}, "mean_difference": -0.109, "mean_absolute_difference_as_percent_of_the_mean_size": 3.9, "mean_absolute_difference_in_changes_between_members_as_percent_of_their_mean_size": 0.0}, "RPBE against rev-vdW-DF2": {"on_each_member's_sign": {"agree": 3, "disagree": 0}, "on_each_pair's_order": {"agree": 3, "disagree": 0}, "mean_difference": 0.311, "mean_absolute_difference_as_percent_of_the_mean_size": 11.0, "mean_absolute_difference_in_changes_between_members_as_percent_of_their_mean_size": 37.9}}}]}